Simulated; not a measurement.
{"material": "Pa-3 MgSe₂(100) on Fm-3m CaTe(100)", "family": "junctions of semiconductors and insulators", "design": {"substrate": "CaTe", "film": "MgSe2", "fit": 1}, "method": "One abrupt interface between two stoichiometric slabs in vacuum, at 0 K, with the film strained to the substrate. Indices are on the axes of each space group's standard setting. Each crystal was relaxed beforehand in r²SCAN+rVV10 in VASP. The learned potential PET-MAD ranked its faces and endings, and with D3 chose the arrangement, and but for magnetic metals and some other magnets set the film's thinning and inner displacements and each slab's far face, which DFT holds as they are. r²SCAN+rVV10 in our DFT code (PAW, 480 eV, dipole correction) relaxed up to 6 Å on each side of the interface, and the same atoms of each slab alone, for up to three pairs of endings. The values are those of the pair with the highest work of separation less the cost of its two cuts, which is the potential's less what the bare slabs gain in DFT. Band edges are those of the unstrained bulk crystals in HSE06, plus any spin–orbit shift from r²SCAN in VASP, lined up by the atoms' potentials in each slab's middle, and followed to the interface along any field there.", "check_against_measurements": {"summary": "The valence offsets were compared with published measurements on 103 pairs, whatever face was measured, and the conduction offsets on 40, many of them derived from measured gaps. They were 0.91 and 0.93 eV off (root mean square). Half of the valence offsets were within 0.38 eV, but 19 missed by over 1 eV, and the worst by 3.9 eV. Sorted afterwards, those with a face that is said to be made neutral by a partly filled plane, or with a warning of a field, did no better than predicting no change, and those with a gap of over 6 eV were about 1.2 eV off. The work and the dipole are unchecked. About a fifth of the library was added after this comparison: most of its magnets, ordered alloys and semimetals, every crystal of over 24 atoms, and those with Pr, Nd or a noble gas.", "properties": {"valence offset": {"bar": "missed, with a mean error in a change of 0.92 eV, against a bar of 0.35 and 1.76 for predicting no change", "least_change_taken_as_resolved": "0.95 eV"}, "conduction offset": {"bar": "missed, with a mean error in a change of 0.70 eV, against a bar of 0.35 and 1.42 for predicting no change", "least_change_taken_as_resolved": "0.95 eV"}}}, "known_limit": "Our DFT code often warns that a k-mesh, which is shifted off Γ, lacks the crystal's symmetry. For 107 bulk crystals with that warning, the HSE06 gaps were within 0.1 eV of VASP's. Its effect on the slabs is untested.", "warnings": ["Nothing tests how far the two crystals would react in time, or whether this interface could be grown. Other faces, endings or oxygen contents can give very different values."], "substrate": {"formula": "CaTe", "space_group": "Fm-3m", "lattice_lengths_A": [6.36, 6.36, 6.36], "face": "(100)", "cells_in_the_ending": 1, "outer_planes_before_relaxing": "CaTe, CaTe at 3.2 Å", "on_the_relaxed_bare_face": "each element's outermost atom lies at a depth of 0.0 Å for Te and 0.2 Å for Ca", "hse06_gap_eV": 2.02, "r2scan_rvv10_gap_without_spin_orbit_coupling_eV": 1.9, "spin_orbit_coupling_included": true, "bare_ionisation_energy_eV": 4.67, "bare_electron_affinity_eV": 2.64}, "film": {"formula": "MgSe2", "space_group": "Pa-3", "lattice_lengths_A": [6.441, 6.441, 6.441], "face": "(100)", "cells_in_the_ending": 1, "outer_planes_before_relaxing": "Se₂, Mg₂ at 0.7 Å, Se₂ at 1.4 Å", "on_the_relaxed_bare_face": "each element's outermost atom lies at a depth of 0.0 Å for Se and 0.9 Å for Mg", "note": "The lattice lengths are the unstrained crystal's, and the bare levels the strained film's.", "hse06_gap_eV": 2.67, "r2scan_rvv10_gap_without_spin_orbit_coupling_eV": 2.09, "spin_orbit_coupling_included": true, "bare_ionisation_energy_eV": 5.94, "bare_electron_affinity_eV": 3.28}, "fit": "1 cell of MgSe₂(100) on 2 of CaTe(100), with [001] along [001], in 40.4 Å² and 60 atoms; the film is strained by −1.3% and −1.3% in the plane and +1.0% along its normal", "values": {"valence_offset_eV": -0.37, "conduction_offset_eV": 0.27, "work_of_separation_J_per_m2": 0.76, "shortest_distance_across_A": 2.89, "interface_dipole_eV": 0.9, "alignment": "straddling (type I), with the lower conduction edge in CaTe and the higher valence edge in CaTe"}, "standard_errors": {}, "definitions": {"valence_offset_eV": "The film's valence edge less the substrate's.", "conduction_offset_eV": "The film's conduction edge less the substrate's.", "work_of_separation_J_per_m2": "The energy to part the interface into two relaxed slabs, with the film still strained.", "shortest_distance_across_A": "The shortest distance between an atom of the substrate and one of the film.", "interface_dipole_eV": "How far joining raises the film's levels against the substrate's, from where a common vacuum level puts them."}, "search": ["the learned potential PET-MAD, with D3's dispersion, relaxed 32 placings, and has a work of separation of 0.76 J/m² for this one", "CaTe ends, before relaxing and in one cell of its face, in CaTe, CaTe at 3.2 Å", "MgSe₂ ends, before relaxing and in one cell of its face, in Se₂, Mg₂ at 0.7 Å, Se₂ at 1.4 Å"], "other_endings": [], "bonding": "shortest distance across 2.89 Å (Se–Ca, the film's atom first); contacts within 1.17 times their covalent radii and 0.7 Å of both atoms' shortest: Se–Ca 4.9 per nm² at 2.89 Å, Mg–Te 4.9 per nm² at 3.26 Å", "structure": {"cell_A": [[4.497, 4.497, 0.0], [-4.497, 4.497, 0.0], [0.0, 0.0, 50.4]], "symbols": "Ca Te Ca Te Ca Te Ca Te Ca Te Ca Te Ca Te Ca Te Ca Te Ca Te Ca Te Ca Te Se Se Mg Mg Se Se Se Se Mg Mg Se Se Se Se Mg Mg Se Se Se Se Mg Mg Se Se Se Se Mg Mg Se Se Se Se Mg Mg Se Se", "substrate_atoms": 24, "positions_from_the_learned_potential_A": [[-2.24, 6.74, 7.23], [-4.49, 4.5, 7.06], [-4.49, 4.5, 10.27], [-2.25, 6.75, 10.32], [2.25, 2.25, 13.47], [0.0, 0.0, 13.47], [0.0, 0.0, 16.65], [2.25, 2.25, 16.65], [2.24, 2.26, 19.88], [0.01, 8.98, 19.79], [0.01, 8.98, 22.9], [2.22, 2.29, 23.08], [-2.24, 2.25, 7.23], [0.0, 4.5, 7.06], [0.01, 4.5, 10.27], [-2.25, 2.25, 10.32], [-2.25, 2.25, 13.47], [0.0, 4.5, 13.47], [0.0, 4.5, 16.65], [-2.25, 2.25, 16.65], [2.26, 6.73, 19.88], [-0.01, 4.51, 19.79], [-0.0, 4.5, 22.91], [-2.2, 2.21, 23.08], [-1.55, 1.96, 43.34], [1.98, 2.92, 43.34], [4.08, 4.23, 42.39], [-0.25, 4.06, 42.39], [0.99, 6.43, 41.97], [-2.55, 5.47, 41.97], [-0.35, 3.14, 39.94], [3.15, 4.13, 39.95], [-2.59, 6.35, 39.34], [1.86, 6.39, 39.34], [-0.35, 5.1, 38.6], [-3.89, 4.13, 38.6], [-1.64, 1.89, 36.75], [1.9, 2.85, 36.75], [-0.35, 8.64, 36.05], [-0.35, 4.14, 36.05], [0.94, 6.39, 35.35], [-2.6, 5.43, 35.35], [-0.36, 3.18, 33.49], [3.19, 4.14, 33.49], [-2.6, 6.39, 32.8], [1.9, 6.38, 32.8], [-0.35, 5.1, 32.1], [-3.89, 4.13, 32.1], [-1.64, 1.89, 30.26], [1.9, 2.85, 30.26], [-0.36, 8.63, 29.57], [-0.35, 4.14, 29.58], [0.94, 6.38, 28.86], [-2.6, 5.43, 28.87], [-0.31, 3.14, 27.0], [3.15, 4.17, 27.01], [-2.56, 6.39, 26.32], [1.9, 6.42, 26.32], [-0.33, 5.12, 25.7], [-3.87, 4.15, 25.7]], "relaxed_positions_A": [[-2.24, 6.74, 7.23], [-4.49, 4.5, 7.06], [-4.49, 4.5, 10.27], [-2.25, 6.75, 10.32], [2.25, 2.25, 13.47], [0.0, 0.0, 13.47], [0.0, 0.0, 16.65], [2.25, 2.25, 16.65], [2.24, 2.26, 19.85], [0.01, 8.98, 19.8], [0.01, 8.97, 22.9], [2.22, 2.29, 23.08], [-2.24, 2.25, 7.23], [0.0, 4.5, 7.06], [0.01, 4.5, 10.27], [-2.25, 2.25, 10.32], [-2.25, 2.25, 13.47], [0.0, 4.5, 13.47], [0.0, 4.5, 16.65], [-2.25, 2.25, 16.65], [2.26, 6.73, 19.85], [-0.01, 4.51, 19.8], [-0.01, 4.49, 22.9], [-2.2, 2.21, 23.08], [-1.55, 1.96, 43.37], [1.98, 2.92, 43.37], [4.08, 4.23, 42.42], [-0.25, 4.06, 42.42], [0.99, 6.43, 42.01], [-2.55, 5.47, 42.0], [-0.35, 3.14, 39.98], [3.15, 4.13, 39.98], [-2.59, 6.35, 39.37], [1.86, 6.39, 39.38], [-0.35, 5.1, 38.64], [-3.89, 4.13, 38.64], [-1.64, 1.89, 36.78], [1.9, 2.85, 36.78], [-0.35, 8.63, 36.08], [-0.35, 4.14, 36.08], [0.94, 6.39, 35.38], [-2.6, 5.43, 35.39], [-0.36, 3.18, 33.53], [3.19, 4.14, 33.53], [-2.6, 6.39, 32.83], [1.9, 6.38, 32.83], [-0.35, 5.1, 32.13], [-3.89, 4.13, 32.13], [-1.64, 1.89, 30.28], [1.9, 2.84, 30.28], [-0.36, 8.64, 29.58], [-0.35, 4.13, 29.58], [0.95, 6.38, 28.88], [-2.6, 5.43, 28.88], [-0.32, 3.15, 27.01], [3.16, 4.17, 27.01], [-2.57, 6.4, 26.31], [1.91, 6.42, 26.31], [-0.33, 5.12, 25.71], [-3.86, 4.16, 25.71]], "largest_force_eV_per_A": 0.028}, "run_times": ["structure search with the learned potential PET-MAD and D3 (60 atoms): 92 s on 16 vCPUs (Intel Xeon).", "r²SCAN+rVV10 potentials and edges of a bulk crystal in our DFT code, 2 runs (2 to 12 atoms): 4 to 12 s each on 16 vCPUs (AMD EPYC, Intel Xeon).", "HSE06 band edges of a bulk crystal in our DFT code, 2 runs (2 to 12 atoms): 4 to 14 s each on 16 vCPUs (AMD EPYC).", "r²SCAN+rVV10 relaxation of a slab in our DFT code, 3 runs (24 to 60 atoms): 21 to 109 s each on 16 vCPUs (AMD EPYC).", "r²SCAN+rVV10 single point of a slab in our DFT code, 3 runs (24 to 60 atoms): 16 to 53 s each on 16 vCPUs (AMD EPYC)."]}